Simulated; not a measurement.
{"reaction": "Ta((CH3)3CN)(N(CH3)2)3 + SiHCl3 → Ta((CH3)3CN)(N(CH3)2)2(SiCl3) + HN(CH3)2", "what": "Silylation in the gas: the SiCl3 of SiHCl3 takes the place of N(CH3)2 on Ta, and that leaves with its H.", "abbreviations": {"(CH3)3CN": "tert-butylimido, bound by N"}, "about": "One reaction of two uncharged molecules in the gas. The first is a precursor for atomic layer or chemical vapour deposition, a fragment of one or the product of its earlier exchanges, and the other a co-reactant, etchant, by-product or radical that it may meet. Such reactions run where doses overlap, and are only analogues of those on a surface. The reaction was listed by rule, so the same pair may react faster in another way, and its molecules may never have been made. Each is taken as a monomer, though some, such as BH3 and many of Al's, dimerise. Formulas show which atoms are joined, and no multiple bonds.", "method": {"program": "PySCF 2.15.1, in Gaussian basis sets with density fitting. Elements beyond Kr have scalar-relativistic core potentials, and lighter ones no relativity.", "search": "The learned potential OrbMol-v2 searched each molecule's shapes, conformers and spins. It sought the path from random guesses with the bonds half made, and by drawing the free molecules together, and followed each saddle down on both sides. Isomers of one complex are taken to interconvert freely.", "structures": "The lowest few forms of each molecule and the lowest path's saddles were relaxed in ωB97X-D3(BJ), in def2-TZVP with def2-SVP on C and H. So were that path's intermediates, and the reactants' complex and the deepest one where the potential binds them by over 34 kJ/mol, in one whole spin. That functional also gave the harmonic vibrations (by finite differences), the dipoles, the Mayer bond orders and the Hirshfeld charges, whose free atoms are spherical, spin-restricted Hartree–Fock ones.", "energies": "Single points on those structures in def2-TZVPD, with no counterpoise correction. ωB97M-V is the main method, and each molecule has the spin that is lowest in it. Open shells are unrestricted, and so is a singlet saddle, pair's complex or molecule with a partly filled d shell, where ωB97X-D3(BJ) finds that lower. Those states were tested for stability only in that functional, from which the others start. The d⁰ molecules of Cr, Ru and Os were tested too, unless a doubt says otherwise, but are taken as open shells only where all four functionals prefer that by 8 kJ/mol or more, since exact exchange favours it. Other singlet molecules are restricted and untested. r²SCAN has no exact exchange, and usually puts barriers too low. Spin–orbit coupling is left out, but for the levels of free O, OH and halogen atoms, which are from separate first-order PBE0 runs in our DFT code.", "thermal_terms": "Ideal gases at 1 bar, of rigid rotors with unscaled harmonic vibrations, each in one conformer. The entropy of modes under about 100 cm⁻¹ is damped by Grimme's formula. All the methods share these terms.", "rates": "Transition-state theory from the free reactants over each saddle, with Eckart's tunnelling. That is in series with their meeting, as hard spheres 5 Å across, and with the products' parting, by detailed balance with such a meeting (or for a single product, with its falling apart at kT/h). They're forward rates, in the limit of high pressure, with any complex in a steady state. An error of 10 kJ/mol changes one eightfold at 300 °C. The shared entropies' error can be tenfold too, and isn't in the spread."}, "known_errors": ["Against measurements on small molecules, ωB97M-V missed three of our five marks. Its reaction enthalpies are off by 7 kJ/mol on average (8%) in 27 cases with no transition metal, which passed, and by 20 (24%) in 14 with one, which missed. Its 16 rates of abstraction are off threefold on average, which passed. Its 12 other rates are off twentyfold, and their changes between like cases by 106%, which missed. The worst are its only two of transition metals: Ti(NMe2)4 with NH3 is ten million times too slow, for no known reason, and Fe(CO)4 with H2, which changes spin, 20,000 times too fast. Its 20 activation energies are off by 7 kJ/mol (42%), which missed. In that order CCSD(T), which lacks that Ti case, is off by 6%, 16%, elevenfold, eightfold and 21%. Four more cases have no calculated rate. Nearly all the rates are of silanes and germanes, and none is of Mo, W, Ru, Rh or Ir, nor of an exchange between centres, a silylation, an addition to an oxo or a transfer of O.", "In 47 random cases with a rate, most of them small, a separate search from other random starts gave one over ten times higher in 1 (2%), by 300,000 times, and over ten times lower in 2.", "DFT refines only the potential's lowest saddle for a stage, unless that fails. "], "molecules": {"Ta((CH3)3CN)(N(CH3)2)3": {"spin": "singlet", "reacting_bonds": ["Ta–N 2.00 Å, order 1.06"], "charges_e": ["Ta +0.67"], "dipole_D": 1.52, "symmetry_number": 3}, "SiHCl3": {"spin": "singlet", "reacting_bonds": ["H–Si 1.47 Å, order 0.94"], "dipole_D": 0.83, "symmetry_number": 3}, "Ta((CH3)3CN)(N(CH3)2)2(SiCl3)": {"spin": "singlet", "reacting_bonds": ["Ta–Si 2.58 Å, order 0.85"], "charges_e": ["Ta +0.55"], "dipole_D": 5.31, "symmetry_number": 1}, "HN(CH3)2": {"spin": "singlet", "reacting_bonds": ["H–N 1.01 Å, order 0.98"], "dipole_D": 1.07, "symmetry_number": 1}}, "reaction_enthalpy_at_298_K_kJ_mol": {"ωB97M-V": 45.8, "PW6B95-D3(BJ)": 38.1, "PBE0-D3(BJ)": 32.0, "r²SCAN-D4": 46.0, "range": "14.0 kJ/mol, 35% of their mean size", "signs": "agree"}, "of_which_zero_point_kJ_mol": 7.7, "reaction_entropy_at_298_K_J_mol_K": 21.4, "ωB97M-V_reaction_free_energy_at_1_bar_kJ_mol": {"100 °C": 38.6, "200 °C": 37.7, "300 °C": 37.1, "400 °C": 36.7}, "paths": [{"whole_spin": "singlet", "tries": 296, "path": "The lowest found. A lower one may exist.", "stages": [{"saddle_between": "the reactants' complex and an intermediate that of the reacting bonds has only the old Ta–N and the new H–N, by descents on the potential, whose saddle is like this one", "imaginary_mode_cm-1": "1314i", "enthalpy_over_the_free_reactants_at_298_K_kJ_mol": {"ωB97M-V": 58.0, "PW6B95-D3(BJ)": 54.7, "PBE0-D3(BJ)": 36.1, "r²SCAN-D4": 43.1, "range": "21.9 kJ/mol, 46% of their mean size", "signs": "agree"}, "of_which_zero_point_kJ_mol": -3.5, "entropy_at_298_K_J_mol_K": -160.0, "parting": ["Ta–N 2.11 Å, order 0.70", "H–Si 1.83 Å, order 0.77"], "forming": ["Ta–Si 4.39 Å, order 0.04", "H–N 1.34 Å, order 0.27"], "charge_on_the_first_reactants_atoms_e": 0.35, "structure_Å": "Ta 0.00 0.00 0.00; C -0.70 0.19 -3.93; H -1.76 0.13 -3.63; H -0.65 0.54 -4.98; H -0.28 -0.83 -3.89; C 0.07 1.13 -3.00; C -0.54 2.54 -3.05; H 0.02 3.22 -2.39; H -1.59 2.51 -2.72; H -0.50 2.94 -4.08; C 1.55 1.17 -3.41; H 1.99 0.17 -3.37; H 1.67 1.56 -4.43; H 2.11 1.83 -2.72; N -0.02 0.63 -1.65; C 2.47 -1.72 -0.44; H 1.67 -2.45 -0.67; H 3.29 -2.27 0.06; H 2.85 -1.30 -1.38; N 1.94 -0.68 0.45; C 2.96 0.33 0.76; H 3.80 -0.13 1.31; H 3.35 0.81 -0.15; H 2.53 1.11 1.41; C -1.49 -2.16 1.37; H -2.58 -2.09 1.57; H -0.97 -1.63 2.18; H -1.18 -3.22 1.44; N -1.16 -1.60 0.06; C -1.85 -2.29 -1.02; H -1.56 -3.36 -1.05; H -1.59 -1.83 -1.98; H -2.94 -2.24 -0.89; C -0.88 2.84 1.00; H -1.88 3.02 1.45; H -0.18 3.57 1.46; H -0.94 3.04 -0.08; N -0.44 1.48 1.23; C -0.34 1.14 2.65; H -1.32 1.17 3.15; H 0.34 1.83 3.18; H 0.07 0.13 2.79; Cl 1.43 -4.45 2.55; Si 1.96 -2.49 3.04; H 1.84 -1.36 1.59; Cl 0.69 -2.03 4.64; Cl 3.83 -2.68 3.93"}, {"no_saddle_in_DFT": "The potential has one between an intermediate and the products' complex. DFT converged no saddle from it.", "electronic_energy_of_the_potentials_saddle_over_the_free_reactants_kJ_mol": {"ωB97M-V": 38.8, "PW6B95-D3(BJ)": 29.2, "PBE0-D3(BJ)": 28.6, "r²SCAN-D4": 45.6, "range": "17.0 kJ/mol, 48% of their mean size", "signs": "agree"}}], "lowest_complexes_found": [{"what": "the products' complex", "enthalpy_over_the_free_reactants_at_298_K_kJ_mol": {"ωB97M-V": -43.8, "PW6B95-D3(BJ)": -48.6, "PBE0-D3(BJ)": -53.5, "r²SCAN-D4": -35.8, "range": "17.7 kJ/mol, 39% of their mean size", "signs": "agree"}, "entropy_at_298_K_J_mol_K": -181.6, "parting": ["Ta–N 2.36 Å, order 0.40", "H–Si 2.79 Å, order 0.00"], "forming": ["Ta–Si 2.64 Å, order 0.84", "H–N 1.02 Å, order 0.92"], "charge_on_the_first_reactants_atoms_e": 0.18}, {"what": "an intermediate that of the reacting bonds has only the old Ta–N and the new H–N", "enthalpy_over_the_free_reactants_at_298_K_kJ_mol": {"ωB97M-V": -12.9, "PW6B95-D3(BJ)": -20.1, "PBE0-D3(BJ)": -3.0, "r²SCAN-D4": 10.4, "range": "30.5 kJ/mol, 263% of their mean size", "signs": "differ"}, "entropy_at_298_K_J_mol_K": -194.7, "parting": ["Ta–N 2.40 Å, order 0.34", "H–Si 3.18 Å, order 0.00"], "forming": ["Ta–Si 3.80 Å, order 0.00", "H–N 1.02 Å, order 0.94"], "other_bonds_between_the_two": ["Ta–Cl 2.68 Å, order 0.41", "Ta–Cl 2.80 Å, order 0.37"], "charge_on_the_first_reactants_atoms_e": 0.12}]}], "rates": {"°C": [100, 200, 300, 400], "log10_rate_constant_cm3_per_molecule_and_s": {"ωB97M-V": [-22.7, -21.1, -20.0, -19.3], "PW6B95-D3(BJ)": [-22.2, -20.7, -19.7, -19.0], "PBE0-D3(BJ)": [-19.8, -18.8, -18.1, -17.6], "r²SCAN-D4": [-21.0, -19.7, -18.9, -18.3], "range": [2.9, 2.3, 1.9, 1.7]}, "ωB97M-V_log10_chance_per_collision": [-13.0, -11.5, -10.5, -9.7], "ωB97M-V_limited_at_300_°C_by": "a saddle", "ωB97M-V_tunnelling_factor_at_the_highest_saddle": [2.6, 1.8, 1.5, 1.4]}, "doubts": ["Some of these results are doubtful; see the notes after them."], "notes_on_the_results": {"doubts": ["A stage of the singlet path has no saddle in DFT, and its rate takes that stage to be no bottleneck."]}, "run_times": ["search over shapes, conformers and spins, with the learned potential OrbMol-v2, 2 runs (37 to 42 atoms): 165 to 234 s each on 16 vCPUs (AMD EPYC).", "ωB97X-D3(BJ) relaxations and vibrations, and single points in four functionals, in PySCF, 2 runs (37 to 42 atoms): 6,239 to 11,162 s each on 32 vCPUs (AMD EPYC).", "search over shapes, conformers and spins, with the learned potential OrbMol-v2, 2 runs (5 to 10 atoms): 15 to 25 s each on 4 vCPUs (AMD EPYC).", "ωB97X-D3(BJ) relaxations and vibrations, and single points in four functionals, in PySCF (5 atoms): 83 s on 8 vCPUs (Intel Xeon).", "ωB97X-D3(BJ) relaxations and vibrations, and single points in four functionals, in PySCF (10 atoms): 95 s on 4 vCPUs (AMD EPYC).", "search for a reaction's path, with the learned potential OrbMol-v2 (47 atoms): 4,915 s on 16 vCPUs (AMD EPYC).", "ωB97X-D3(BJ) saddle search and vibrations, and single points in four functionals, in PySCF, 2 runs (47 atoms): 14,748 to 54,176 s each on 32 vCPUs (AMD EPYC).", "ωB97X-D3(BJ) relaxation of a complex, its vibrations, and single points in four functionals, in PySCF, 2 runs (47 atoms): 24,291 to 27,583 s each on 32 vCPUs (AMD EPYC, Intel Xeon).", "ωB97X-D3(BJ) relaxation of a complex, in PySCF (47 atoms): 3,775 s on 32 vCPUs (AMD EPYC).", "search for a reaction's path, with the learned potential OrbMol-v2 (47 atoms): 6,712 s on 32 vCPUs (AMD EPYC)."]}